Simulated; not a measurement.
{"formula": "Ba2Ni3Si5", "space_group": "Ibam", "property": "orbital make-up of the electronic states", "method": {"name": "r²SCAN, with Löwdin's projections of the states", "program": "our DFT code", "known_error": "In our tests on 61 crystals, our DFT code and VASP agreed within 0.05 eV on a centre and 1 point on a share nine times in ten, but another choice of orbitals often changes a share by 10 to 60% of itself, and typically moves a centre by 0.1 eV, or by 0.3 for an early metal's d and 0.7 for a metal's p."}, "notes": ["Our DFT code projects the states on free atoms' orbitals, made orthogonal by Löwdin's method, and our own script averages over energy, so counts and shares are approximate.", "A shell's centre is the mean energy of the middle 80% of its filled states, over all its element's atoms, and its marks are the means around their 10% and 90% points. Its count includes its share of the bonds, so a formally empty shell has one too.", "Energies are from the Fermi level, and states are counted down to −12 eV, or −17 for Ba 5p and Si 3p. A shell may have gaps between its marks, so its centre is a mean and needn't be a level. Weight in a distant band can pull a mark far out, and the centre too.", "Densities of states are of both spins, and are converged to about 5%, except beside narrow peaks and in dips. Those at the Fermi level are averaged over about 0.1 eV, so beside a steep edge they take in its tail.", "The rest of the states lies in shells that aren't named, such as most elements' outer s, or in no orbital, as between the atoms. Most metals' empty p shells aren't projected on, so their neighbours' counts and shares take in part of that weight.", "The empty d shell of Ba is projected on for the shares, and not for the counts.", "The d shell of Ba is wide enough to take in part of the neighbours' states, so its weight at the Fermi level can be too high.", "These states are calculated without spin–orbit coupling, which would split Ba 5p."], "caution": "The crystal's structure or ground state is in some doubt; see the notes after the results.", "structure": {"cell": {"a": 12.703, "b": 12.172, "c": 5.153}, "sites": [["Ba", "8j", 0.2217, 0.3635, 0], ["Ni", "4a", 0, 0, 0.25], ["Ni", "8j", 0.0374, 0.6513, 0], ["Si", "4b", 0.5, 0, 0.25], ["Si", "8g", 0, 0.1996, 0.25], ["Si", "8j", 0.1248, 0.0872, 0]], "relaxed_in": "r²SCAN", "starting_structure": "a guess, made by putting other elements into a known structure and scaling its cell"}, "values": {"filled_shells": {"Ba 5p": {"electrons_per_atom": 6.0, "centre_eV": -13.81, "lower_mark_eV": -14.2, "upper_mark_eV": -13.0}, "Ni 3d": {"electrons_per_atom": 9.0, "centre_eV": -2.23, "lower_mark_eV": -3.9, "upper_mark_eV": -1.0}, "Si 3p": {"electrons_per_atom": 3.2, "centre_eV": -3.6, "lower_mark_eV": -8.7, "upper_mark_eV": -0.7}}, "states_at_the_fermi_level_per_eV_per_atom": 0.4, "mean_states_per_eV_per_atom_in_ranges_from_the_fermi_level": {"−1.5 to 0 eV": 0.76, "−0.3 to 0 eV": 0.46, "0 to 0.3 eV": 0.34, "0 to 1.5 eV": 0.37}, "shares_at_the_fermi_level_percent": {"Si 3p": 39, "Ni 3d": 34, "Ba 5d": 16, "the rest": 11}, "states_at_the_fermi_level_per_eV_per_atom_of_its_element": {"Ba 5d": 0.31, "Ni 3d": 0.46, "Si 3p": 0.31}}, "ground_state": {"method": "r²SCAN", "program": "our DFT code", "energy_above_hull_meV_per_atom": 120, "magnetic_order": "none"}, "notes_on_the_results": {"notes": ["Within 1.5 eV of the Fermi level the density of states, per eV and atom and averaged over about 0.1 eV, is highest (1.35) at the lower end of that range. Within 1.5 eV of the Fermi level it is lowest (0.27) at +0.40 eV.", "The remaining notes are on the crystal's structure and ground state.", "The crystal's relaxation moved far from the starting structure."]}, "run_times": {"this_property": ["Our DFT code, r²SCAN single point with density of states, 2 runs (20 atoms, 8×8×8 k-mesh, 14×14×14 k-mesh for the density of states): 2.1 to 2.9 min each on 16 vCPUs.", "Of these, the runs added for the analysis of the shells (methods run: r²SCAN) used 33 vCPU-minutes.", "Of these, the runs added for the analysis of the Fermi level (methods run: r²SCAN) used 46 vCPU-minutes.", "A calculation may also rest on runs that weren't added for it."]}}